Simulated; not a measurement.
{"material": "Fm-3m MgSe(100) on R-3m KLaS₂(10-14)", "family": "junctions of semiconductors and insulators", "design": {"substrate": "KLaS2", "film": "MgSe", "fit": 1}, "method": "One abrupt interface between two stoichiometric slabs in vacuum, at 0 K, with the film strained to the substrate. Indices are on the axes of each space group's standard setting. Each crystal was relaxed beforehand in r²SCAN+rVV10 in VASP. The learned potential PET-MAD ranked its faces and endings, and with D3 chose the arrangement, and but for magnetic metals and some other magnets set the film's thinning and inner displacements and each slab's far face, which DFT holds as they are. r²SCAN+rVV10 in our DFT code (PAW, 480 eV, dipole correction) relaxed up to 6 Å on each side of the interface, and the same atoms of each slab alone, for up to three pairs of endings. The values are those of the pair with the highest work of separation less the cost of its two cuts, which is the potential's less what the bare slabs gain in DFT. Band edges are those of the unstrained bulk crystals in HSE06, plus any spin–orbit shift from r²SCAN in VASP, lined up by the atoms' potentials in each slab's middle, and followed to the interface along any field there.", "check_against_measurements": {"summary": "The valence offsets were compared with published measurements on 103 pairs, whatever face was measured, and the conduction offsets on 40, many of them derived from measured gaps. They were 0.91 and 0.93 eV off (root mean square). Half of the valence offsets were within 0.38 eV, but 19 missed by over 1 eV, and the worst by 3.9 eV. Sorted afterwards, those with a face that is said to be made neutral by a partly filled plane, or with a warning of a field, did no better than predicting no change, and those with a gap of over 6 eV were about 1.2 eV off. The work and the dipole are unchecked. About a fifth of the library was added after this comparison: most of its magnets, ordered alloys and semimetals, every crystal of over 24 atoms, and those with Pr, Nd or a noble gas.", "properties": {"valence offset": {"bar": "missed, with a mean error in a change of 0.92 eV, against a bar of 0.35 and 1.76 for predicting no change", "least_change_taken_as_resolved": "0.95 eV"}, "conduction offset": {"bar": "missed, with a mean error in a change of 0.70 eV, against a bar of 0.35 and 1.42 for predicting no change", "least_change_taken_as_resolved": "0.95 eV"}}}, "known_limit": "Our DFT code often warns that a k-mesh, which is shifted off Γ, lacks the crystal's symmetry. For 107 bulk crystals with that warning, the HSE06 gaps were within 0.1 eV of VASP's. Its effect on the slabs is untested.", "warnings": ["Nothing tests how far the two crystals would react in time, or whether this interface could be grown. Other faces, endings or oxygen contents can give very different values."], "substrate": {"formula": "KLaS2", "space_group": "R-3m", "lattice_lengths_A": [4.272, 4.272, 21.785], "face": "(10-14)", "cells_in_the_ending": 1, "outer_planes_before_relaxing": "KLaS, S at 0.3 Å", "on_the_relaxed_bare_face": "each element's outermost atom lies at a depth of 0.0 Å for S, 0.0 Å for K and 0.2 Å for La", "hse06_gap_eV": 3.45, "r2scan_rvv10_gap_without_spin_orbit_coupling_eV": 2.95, "spin_orbit_coupling_included": true, "bare_ionisation_energy_eV": 5.45, "bare_electron_affinity_eV": 2.01}, "film": {"formula": "MgSe", "space_group": "Fm-3m", "lattice_lengths_A": [5.451, 5.451, 5.451], "face": "(100)", "cells_in_the_ending": 1, "outer_planes_before_relaxing": "MgSe, MgSe at 2.7 Å", "on_the_relaxed_bare_face": "each element's outermost atom lies at a depth of 0.0 Å for Se and 0.2 Å for Mg", "note": "The lattice lengths are the unstrained crystal's, and the bare levels the strained film's.", "hse06_gap_eV": 2.54, "r2scan_rvv10_gap_without_spin_orbit_coupling_eV": 2.47, "spin_orbit_coupling_included": true, "bare_ionisation_energy_eV": 5.5, "bare_electron_affinity_eV": 2.96}, "fit": "5 cells of MgSe(100) on 2 of KLaS₂(10-14), with [031] along [1-210], in 75.0 Å² and 118 atoms; the film is strained by +1.8% and −0.9% in the plane and −0.1% along its normal", "values": {"valence_offset_eV": 0.92, "conduction_offset_eV": 0.01, "work_of_separation_J_per_m2": 0.46, "shortest_distance_across_A": 2.59, "interface_dipole_eV": 0.97, "alignment": "between types I and II, as the two conduction edges are nearly level"}, "standard_errors": {}, "definitions": {"valence_offset_eV": "The film's valence edge less the substrate's.", "conduction_offset_eV": "The film's conduction edge less the substrate's.", "work_of_separation_J_per_m2": "The energy to part the interface into two relaxed slabs, with the film still strained.", "shortest_distance_across_A": "The shortest distance between an atom of the substrate and one of the film.", "interface_dipole_eV": "How far joining raises the film's levels against the substrate's, from where a common vacuum level puts them."}, "search": ["the learned potential PET-MAD, with D3's dispersion, relaxed 32 placings, and has a work of separation of 0.50 J/m² for this one", "KLaS₂ ends, before relaxing and in one cell of its face, in KLaS, S at 0.3 Å", "MgSe ends, before relaxing and in one cell of its face, in MgSe, MgSe at 2.7 Å"], "other_endings": [], "bonding": "shortest distance across 2.59 Å (Mg–S, the film's atom first); contacts within 1.17 times their covalent radii and 0.7 Å of both atoms' shortest: Mg–S 2.7 per nm² at 2.59–2.70 Å, Se–La 4.0 per nm² at 3.16–3.66 Å, Mg–K 2.7 per nm² at 3.46–3.84 Å, Se–K 1.3 per nm² at 3.47 Å, Mg–La 1.3 per nm² at 3.78 Å", "structure": {"cell_A": [[8.544, 0.0, 0.0], [0.0, 8.779, 0.0], [0.0, 0.0, 48.0]], "symbols": "S K La S S K La S S K La S S K La S S K La S S K La S S K La S S K La S S K La S S K La S S K La S S K La S Mg Se Mg Se Mg Se Mg Se Mg Se Mg Se Mg Se Mg Se Mg Se Mg Se Mg Se Mg Se Mg Se Mg Se Mg Se Mg Se Mg Se Mg Se Mg Se Mg Se Mg Se Mg Se Mg Se Mg Se Mg Se Mg Se Mg Se Mg Se Mg Se Mg Se Mg Se Mg Se Mg Se Mg Se Mg Se", "substrate_atoms": 48, "positions_from_the_learned_potential_A": [[0.0, 0.87, 6.54], [2.14, 7.2, 6.59], [2.14, 2.69, 6.78], [8.54, 4.71, 6.82], [2.13, 2.88, 9.58], [8.54, 0.46, 9.7], [8.54, 4.88, 9.68], [2.13, 6.84, 9.84], [0.0, 4.97, 12.59], [2.14, 2.54, 12.75], [2.14, 6.93, 12.75], [0.0, 0.12, 12.9], [2.14, 7.05, 15.65], [0.0, 4.62, 15.81], [0.0, 0.23, 15.81], [2.14, 2.2, 15.96], [8.54, 0.34, 18.72], [2.14, 6.71, 18.91], [2.13, 2.33, 18.85], [8.53, 4.33, 19.08], [2.17, 2.41, 21.63], [8.5, 0.0, 21.95], [0.0, 4.38, 21.97], [2.12, 6.14, 22.2], [4.27, 0.87, 6.54], [6.41, 7.2, 6.59], [6.41, 2.69, 6.78], [4.27, 4.71, 6.82], [6.41, 2.88, 9.58], [4.27, 0.46, 9.7], [4.27, 4.88, 9.68], [6.4, 6.84, 9.84], [4.27, 4.97, 12.59], [6.41, 2.54, 12.75], [6.41, 6.93, 12.75], [4.27, 0.12, 12.9], [6.41, 7.05, 15.65], [4.27, 4.62, 15.81], [4.27, 0.23, 15.81], [6.41, 2.2, 15.96], [4.27, 0.35, 18.7], [6.39, 6.73, 18.9], [6.42, 2.32, 18.87], [4.28, 4.3, 18.95], [6.45, 2.48, 21.72], [4.2, 0.02, 21.91], [4.29, 4.38, 21.83], [6.22, 6.44, 22.1], [7.18, 3.49, 41.25], [4.62, 4.36, 41.46], [4.62, 4.37, 38.73], [7.18, 3.49, 38.63], [7.18, 3.49, 35.94], [4.61, 4.37, 35.94], [4.61, 4.37, 33.22], [7.18, 3.49, 33.22], [7.18, 3.49, 30.5], [4.61, 4.37, 30.5], [4.59, 4.42, 27.81], [7.13, 3.46, 27.83], [5.69, 6.91, 24.64], [4.58, 4.3, 24.94], [0.35, 8.76, 41.25], [6.33, 0.85, 41.46], [6.33, 0.86, 38.73], [0.34, 8.76, 38.63], [0.34, 8.76, 35.94], [6.32, 0.86, 35.94], [6.32, 0.86, 33.22], [0.34, 8.76, 33.22], [0.34, 8.76, 30.5], [6.32, 0.86, 30.5], [6.3, 0.76, 27.75], [0.36, 8.76, 27.86], [7.1, 3.3, 25.28], [6.33, 0.76, 24.99], [3.77, 1.73, 41.25], [1.2, 2.61, 41.46], [1.2, 2.62, 38.73], [3.76, 1.73, 38.63], [3.76, 1.74, 35.94], [1.2, 2.62, 35.94], [1.2, 2.62, 33.22], [3.76, 1.74, 33.22], [3.76, 1.74, 30.5], [1.2, 2.62, 30.5], [1.18, 2.68, 27.74], [3.75, 1.78, 27.82], [2.13, 5.53, 24.88], [1.08, 2.63, 24.96], [5.48, 7.0, 41.25], [2.91, 7.88, 41.46], [2.91, 7.88, 38.73], [5.47, 7.0, 38.63], [5.47, 7.0, 35.94], [2.9, 7.88, 35.94], [2.9, 7.88, 33.22], [5.47, 7.0, 33.22], [5.47, 7.0, 30.5], [2.9, 7.88, 30.5], [2.96, 7.87, 27.75], [5.48, 6.96, 27.71], [3.66, 1.77, 25.25], [2.94, 8.05, 25.01], [2.06, 5.25, 41.25], [8.04, 6.12, 41.46], [8.03, 6.13, 38.73], [2.05, 5.24, 38.63], [2.05, 5.25, 35.94], [8.03, 6.13, 35.94], [8.03, 6.13, 33.22], [2.05, 5.25, 33.22], [2.05, 5.25, 30.5], [8.03, 6.13, 30.5], [8.04, 6.09, 27.76], [2.07, 5.26, 27.71], [0.36, 0.01, 25.35], [8.11, 6.03, 25.04]], "relaxed_positions_A": [[0.0, 0.87, 6.54], [2.14, 7.2, 6.59], [2.14, 2.69, 6.78], [8.54, 4.71, 6.82], [2.13, 2.88, 9.58], [8.54, 0.46, 9.7], [8.54, 4.88, 9.68], [2.13, 6.84, 9.84], [0.0, 4.97, 12.59], [2.14, 2.54, 12.75], [2.14, 6.93, 12.75], [0.0, 0.12, 12.9], [2.14, 7.05, 15.65], [0.0, 4.62, 15.81], [0.0, 0.23, 15.81], [2.14, 2.2, 15.96], [8.54, 0.34, 18.73], [2.13, 6.71, 18.91], [2.13, 2.33, 18.84], [8.53, 4.32, 19.11], [2.16, 2.41, 21.66], [8.49, 0.0, 21.95], [0.0, 4.37, 21.98], [2.12, 6.15, 22.26], [4.27, 0.87, 6.54], [6.41, 7.2, 6.59], [6.41, 2.69, 6.78], [4.27, 4.71, 6.82], [6.41, 2.88, 9.58], [4.27, 0.46, 9.7], [4.27, 4.88, 9.68], [6.4, 6.84, 9.84], [4.27, 4.97, 12.59], [6.41, 2.54, 12.75], [6.41, 6.93, 12.75], [4.27, 0.12, 12.9], [6.41, 7.05, 15.65], [4.27, 4.62, 15.81], [4.27, 0.23, 15.81], [6.41, 2.2, 15.96], [4.27, 0.36, 18.71], [6.39, 6.73, 18.89], [6.41, 2.32, 18.86], [4.28, 4.3, 18.98], [6.44, 2.47, 21.75], [4.19, 0.01, 21.91], [4.28, 4.36, 21.83], [6.23, 6.43, 22.13], [7.19, 3.48, 41.3], [4.62, 4.35, 41.51], [4.62, 4.36, 38.78], [7.18, 3.47, 38.68], [7.18, 3.48, 36.0], [4.62, 4.36, 36.0], [4.62, 4.36, 33.27], [7.18, 3.48, 33.27], [7.18, 3.48, 30.55], [4.62, 4.36, 30.55], [4.59, 4.41, 27.83], [7.13, 3.44, 27.88], [5.7, 6.9, 24.62], [4.6, 4.29, 24.97], [0.35, 8.74, 41.3], [6.33, 0.84, 41.51], [6.33, 0.85, 38.78], [0.34, 8.74, 38.68], [0.34, 8.74, 36.0], [6.32, 0.84, 36.0], [6.32, 0.84, 33.27], [0.34, 8.74, 33.27], [0.34, 8.74, 30.55], [6.32, 0.84, 30.55], [6.3, 0.75, 27.77], [0.36, 8.75, 27.91], [7.11, 3.32, 25.31], [6.34, 0.75, 25.04], [3.77, 1.72, 41.3], [1.2, 2.59, 41.51], [1.2, 2.6, 38.78], [3.76, 1.72, 38.68], [3.76, 1.72, 36.0], [1.2, 2.6, 36.0], [1.2, 2.6, 33.27], [3.76, 1.72, 33.27], [3.76, 1.72, 30.55], [1.2, 2.6, 30.55], [1.18, 2.67, 27.76], [3.76, 1.77, 27.87], [2.14, 5.52, 24.89], [1.09, 2.62, 25.0], [5.48, 6.99, 41.3], [2.91, 7.86, 41.51], [2.91, 7.87, 38.78], [5.47, 6.99, 38.68], [5.47, 6.99, 36.0], [2.91, 7.87, 36.0], [2.91, 7.87, 33.27], [5.47, 6.99, 33.27], [5.47, 6.99, 30.55], [2.91, 7.87, 30.55], [2.97, 7.86, 27.78], [5.49, 6.95, 27.78], [3.69, 1.77, 25.29], [2.95, 8.04, 25.07], [2.06, 5.23, 41.3], [8.04, 6.1, 41.51], [8.04, 6.11, 38.78], [2.05, 5.23, 38.68], [2.05, 5.23, 36.0], [8.03, 6.11, 36.0], [8.03, 6.11, 33.27], [2.05, 5.23, 33.27], [2.05, 5.23, 30.55], [8.03, 6.11, 30.55], [8.04, 6.08, 27.8], [2.07, 5.25, 27.76], [0.38, 0.0, 25.38], [8.11, 6.02, 25.1]], "largest_force_eV_per_A": 0.07}, "run_times": ["structure search with the learned potential PET-MAD and D3 (118 atoms): 76 s on 16 vCPUs (Intel Xeon).", "r²SCAN+rVV10 potentials and edges of a bulk crystal in our DFT code, 2 runs (2 to 4 atoms): 5 to 7 s each on 16 vCPUs (AMD EPYC).", "HSE06 band edges of a bulk crystal in our DFT code, 2 runs (2 to 4 atoms): 6 to 8 s each on 16 vCPUs (AMD EPYC).", "r²SCAN+rVV10 relaxation of a slab in our DFT code, 3 runs (48 to 118 atoms): 34 to 376 s each on 16 vCPUs (Intel Xeon).", "r²SCAN+rVV10 single point of a slab in our DFT code, 3 runs (48 to 118 atoms): 47 to 188 s each on 16 vCPUs (Intel Xeon)."]}